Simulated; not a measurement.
{"series": "Adsorption of NHx on β-Si₃N₄(0001) with 6.0 NH₂ and 6.0 NH per nm²", "what_changes": "the number of H", "about": "These values are gathered from the members' own records, and the series may have further members that aren't given here. A pair of members is compared in the methods that have both. The methods disagree on it if two put it in opposite orders, each by more than any stated margin, and it's otherwise too close to tell if one is within that margin. Signs are counted likewise. A percentage is null where the mean size is within the margin. Agreement between methods doesn't show that they're right.", "quantities": [{"quantity": "adsorption energy, in eV", "methods_and_checks": ["Plane-wave PAW DFT, with one adsorbate in a periodic slab's cell. A learned potential proposed the poses, r²SCAN+rVV10 relaxed the best, and the other functionals took its lowest structure, which they relaxed again on metals and left as it was elsewhere, so another form may be lower in them. Each value is for the lowest structure found in which the adsorbate stays whole, counted from the clean slab and the free adsorbate, and is negative for binding. A member that reacted in every start, or in effect in its lowest structure, is missing. Reactions weren't searched for and no barrier was calculated, so a member with no remark on a lower product may be only metastable too. Members can also differ in their cell, as each one's coverage shows, and unlike surfaces in their slab's thickness and in how fully they're ended."], "members": [{"member": "N", "note": "0.7 per nm²; N bonded to the surface's Si at 1.74 Å, hydrogen-bonded, with 1 Si–N bond of the slab opened, reaching below the outermost atoms; the search also met a lower product of a reaction, at -2.68 eV in r²SCAN+rVV10; its class is unchecked against measurements", "r²SCAN+rVV10": -1.35, "rev-vdW-DF2": -1.7, "RPBE-D3": -1.55, "HSE06-D3": -1.4, "ωB97M-V": -1.29}, {"member": "NH", "note": "0.7 per nm²; N bonded to the surface's N at 1.46 Å, hydrogen-bonded; the search also met a lower product of a reaction, at -2.50 eV in r²SCAN+rVV10; its class is unchecked against measurements", "r²SCAN+rVV10": -1.22, "rev-vdW-DF2": -1.56, "RPBE-D3": -1.32, "HSE06-D3": -1.3, "ωB97M-V": -1.24}, {"member": "NH2", "note": "0.7 per nm²; hydrogen-bonded; its class is unchecked against measurements", "r²SCAN+rVV10": -0.32, "rev-vdW-DF2": -0.33, "RPBE-D3": -0.36, "HSE06-D3": -0.26, "ωB97M-V": -0.26}, {"member": "NH3", "note": "0.7 per nm²; hydrogen-bonded; its class is unchecked against measurements", "r²SCAN+rVV10": -0.3, "rev-vdW-DF2": -0.24, "RPBE-D3": -0.31, "HSE06-D3": -0.29, "ωB97M-V": -0.27}], "agreement": {"margin": 0.05, "all methods": {"on_each_member's_sign": {"agree": 4, "disagree": 0}, "on_each_pair's_order": {"agree": 4, "disagree": 0, "too_close_to_tell": 2}}, "rev-vdW-DF2 against r²SCAN+rVV10": {"on_each_member's_sign": {"agree": 4, "disagree": 0}, "on_each_pair's_order": {"agree": 5, "disagree": 0, "too_close_to_tell": 1}, "mean_difference": -0.16, "mean_absolute_difference_as_percent_of_the_mean_size": 23.8, "mean_absolute_difference_in_changes_between_members_as_percent_of_their_mean_size": 38.5}, "RPBE-D3 against r²SCAN+rVV10": {"on_each_member's_sign": {"agree": 4, "disagree": 0}, "on_each_pair's_order": {"agree": 5, "disagree": 0, "too_close_to_tell": 1}, "mean_difference": -0.0875, "mean_absolute_difference_as_percent_of_the_mean_size": 11.0, "mean_absolute_difference_in_changes_between_members_as_percent_of_their_mean_size": 15.6}, "HSE06-D3 against r²SCAN+rVV10": {"on_each_member's_sign": {"agree": 4, "disagree": 0}, "on_each_pair's_order": {"agree": 5, "disagree": 0, "too_close_to_tell": 1}, "mean_difference": -0.015, "mean_absolute_difference_as_percent_of_the_mean_size": 6.3, "mean_absolute_difference_in_changes_between_members_as_percent_of_their_mean_size": 11.9}, "ωB97M-V against r²SCAN+rVV10": {"on_each_member's_sign": {"agree": 4, "disagree": 0}, "on_each_pair's_order": {"agree": 4, "disagree": 0, "too_close_to_tell": 2}, "mean_difference": 0.0325, "mean_absolute_difference_as_percent_of_the_mean_size": 5.3, "mean_absolute_difference_in_changes_between_members_as_percent_of_their_mean_size": 6.7}}}]}